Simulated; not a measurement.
{"material": "Pm-3m VIr₃(111) on Cmc2₁ Al₄CO₄(110)", "family": "metals on semiconductors and insulators", "design": {"substrate": "Al4CO4", "film": "VIr3", "fit": 1}, "method": "One abrupt interface between two stoichiometric slabs in vacuum, at 0 K, with the film strained to the substrate. Indices are on the axes of each space group's standard setting. Each crystal was relaxed beforehand in r²SCAN+rVV10 in VASP. The learned potential PET-MAD ranked its faces and endings, and with D3 chose the arrangement, and but for magnetic metals and some other magnets set the film's thinning and inner displacements and each slab's far face, which DFT holds as they are. r²SCAN+rVV10 in our DFT code (PAW, 480 eV, dipole correction) relaxed up to 6 Å on each side of the interface, and the same atoms of each slab alone, for up to three pairs of endings. The values are those of the pair with the highest work of separation less the cost of its two cuts, which is the potential's less what the bare slabs gain in DFT. Band edges are those of the unstrained bulk crystals in HSE06, plus any spin–orbit shift from r²SCAN in VASP, lined up by the atoms' potentials in each slab's middle, and followed to the interface along any field there.", "check_against_measurements": {"summary": "The barriers were compared with published measurements on 249 pairs, whatever face was measured and with a pair's two barriers related by its measured gap, and were 0.45 eV off for electrons and 0.53 for holes (root mean square), with the largest misses on wide gaps. Their differences between two substrates under one metal beat predicting none, though for electrons only narrowly without the gaps of over 5 eV, but those between two metals on one substrate didn't: they were 0.44 eV off against 0.38, though 70% of those measured at 0.2 eV or more had the right sign. The works were compared with those of 62 pairs, mostly from liquid drops on ceramics or glass and then raised by 28% (the median by which the solid metals' calculated surface energies exceed their liquids' measured surface tensions), and were 0.76 J/m² too high on average, most of all on nitrides, SiC and diamond, and their differences were worse than predicting none (1.04 against 0.54 J/m²). The dipole is unchecked. Where two metals' barriers were calculated to differ by 0.65 eV or more, the measured difference was typically a third of that, so a ranking of metals is the calculation's, and may not hold in real contacts. The 25 electron barriers that were calculated at 0.6 eV or less, with 1.5 eV or more for holes, were 0.5 eV too low on average. About a fifth of the library was added after this comparison: most of its magnets, ordered alloys and semimetals, every crystal of over 24 atoms, and those with Pr, Nd or a noble gas. Eleven electron barriers with those metals, seven of them Cr's, were then 0.77 eV off, or 0.43 without Cr on BN, which was 2.2 eV too low. Three more were stopped unfinished.", "properties": {"electron barrier": {"bar": "missed, with an error in a change of substrate of 0.63 eV, against a bar of 0.40 and 1.31 for predicting no change", "least_change_taken_as_resolved": "0.65 eV"}, "hole barrier": {"bar": "missed, with an error in a change of substrate of 0.80 eV, against a bar of 0.40 and 1.71 for predicting no change", "least_change_taken_as_resolved": "0.8 eV"}}, "failed": {"a barrier's change between two metals on one substrate": "an error of 0.44 eV, against a bar of 0.40 and 0.38 for predicting no change", "work of separation": "an error in a change of 1.04 J/m², against a bar of 0.45 and 0.54 for predicting no change"}}, "known_limit": "Against measurements of liquid metals on crystals with a gap, this method's works of separation did worse than predicting no change. They are those of ideal, clean faces, and can be many times the measured ones, above all on diamond, SiC and nitrides.", "warnings": ["Nothing tests how far the two crystals would react in time, or whether this interface could be grown. Other faces, endings or oxygen contents can give very different values."], "substrate": {"formula": "Al4CO4", "space_group": "Cmc2_1", "lattice_lengths_A": [5.732, 8.5, 9.073], "face": "(110)", "cells_in_the_ending": 1, "outer_planes_before_relaxing": "O, Al₂ at 0.7 Å, O at 1.2 Å, CO₂ at 1.8 Å", "on_the_relaxed_bare_face": "each element's outermost atom lies at a depth of 0.0 Å for O, 0.8 Å for Al and 1.8 Å for C", "hse06_gap_eV": 5.21, "r2scan_rvv10_gap_without_spin_orbit_coupling_eV": 4.27, "spin_orbit_coupling_included": false, "bare_ionisation_energy_eV": 7.4, "bare_electron_affinity_eV": 2.19}, "film": {"formula": "VIr3", "space_group": "Pm-3m", "lattice_lengths_A": [3.8, 3.8, 3.8], "face": "(111)", "cells_in_the_ending": 1, "outer_planes_before_relaxing": "VIr₃, VIr₃ at 2.2 Å", "on_the_relaxed_bare_face": "each element's outermost atom lies at a depth of 0.0 Å for Ir and 0.1 Å for V", "note": "The lattice lengths are the unstrained crystal's, and the bare levels the strained film's.", "bare_work_function_eV": 5.56}, "fit": "2 cells of VIr₃(111) on 1 of Al₄CO₄(110), with [10-1] along [1-10], in 46.5 Å² and 120 atoms; the film is strained by −2.5% and −4.6% in the plane and +1.4% along its normal", "values": {"electron_barrier_eV": 3.09, "hole_barrier_eV": 2.12, "work_of_separation_J_per_m2": 1.33, "shortest_distance_across_A": 1.81, "interface_dipole_eV": 0.28}, "standard_errors": {}, "definitions": {"electron_barrier_eV": "The substrate's conduction edge less the Fermi level.", "hole_barrier_eV": "The Fermi level less the substrate's valence edge.", "work_of_separation_J_per_m2": "The energy to part the interface into two relaxed slabs, with the film still strained.", "shortest_distance_across_A": "The shortest distance between an atom of the substrate and one of the film.", "interface_dipole_eV": "How far joining raises the film's levels against the substrate's, from where a common vacuum level puts them."}, "search": ["the learned potential PET-MAD, with D3's dispersion, relaxed 32 placings, and has a work of separation of 1.40 J/m² for this one", "Al₄CO₄ ends, before relaxing and in one cell of its face, in O, Al₂ at 0.7 Å, O at 1.2 Å, CO₂ at 1.8 Å", "VIr₃ ends, before relaxing and in one cell of its face, in VIr₃, VIr₃ at 2.2 Å"], "other_endings": [], "bonding": "shortest distance across 1.81 Å (V–O, the film's atom first); contacts within 1.17 times their covalent radii and 0.7 Å of both atoms' shortest: V–O 2.2 per nm² at 1.81 Å, Ir–Al 6.5 per nm² at 2.57–2.82 Å", "structure": {"cell_A": [[5.126, 0.0, 0.0], [0.0, 9.073, 0.0], [0.0, 0.0, 46.08]], "symbols": "O Al Al O C O O Al Al Al Al O O C O Al Al O O Al Al O C O O Al Al Al Al O O C O Al Al O O Al Al O C O O Al Al Al Al O O C O Al Al O O Al Al O C O O Al Al Al Al O O C O Al Al O V Ir Ir Ir V Ir Ir Ir V Ir Ir Ir V Ir Ir Ir V Ir Ir Ir V Ir Ir Ir V Ir Ir Ir V Ir Ir Ir V Ir Ir Ir V Ir Ir Ir V Ir Ir Ir V Ir Ir Ir", "substrate_atoms": 72, "positions_from_the_learned_potential_A": [[0.47, 2.81, 6.9], [4.39, 1.92, 7.72], [1.53, 3.63, 7.92], [4.77, 0.34, 8.18], [3.12, 2.97, 8.71], [3.07, 6.01, 8.85], [0.58, 4.89, 8.75], [1.47, 6.34, 9.3], [4.0, 4.62, 9.32], [4.9, 9.05, 9.86], [2.47, 1.87, 10.15], [3.26, 0.31, 10.53], [0.74, 1.4, 10.56], [0.73, 7.49, 10.56], [4.22, 4.81, 11.12], [2.17, 8.34, 11.53], [4.78, 6.43, 11.71], [2.46, 2.72, 11.72], [3.3, 7.24, 12.3], [0.98, 1.89, 12.31], [3.6, 3.8, 12.49], [1.6, 0.3, 12.92], [5.04, 2.94, 13.47], [5.04, 5.94, 13.47], [2.53, 4.84, 13.54], [3.31, 6.43, 13.89], [0.85, 4.53, 14.1], [1.71, 9.06, 14.68], [4.38, 1.9, 14.9], [0.03, 0.3, 15.24], [2.65, 1.41, 15.32], [2.66, 7.48, 15.32], [0.96, 4.84, 15.87], [4.09, 8.34, 16.29], [1.58, 6.43, 16.47], [4.4, 2.71, 16.49], [0.09, 7.24, 17.05], [2.91, 1.9, 17.07], [0.4, 3.8, 17.25], [3.53, 0.3, 17.67], [1.83, 2.94, 18.22], [1.84, 5.94, 18.22], [4.45, 4.84, 18.29], [0.11, 6.43, 18.64], [2.77, 4.53, 18.86], [3.63, 9.06, 19.44], [1.17, 1.9, 19.65], [1.96, 0.3, 20.0], [4.57, 1.41, 20.07], [4.58, 7.48, 20.07], [2.91, 4.83, 20.61], [0.89, 8.33, 21.06], [3.53, 6.42, 21.25], [1.19, 2.71, 21.24], [2.05, 7.27, 21.8], [4.83, 1.9, 21.84], [2.31, 3.82, 22.0], [0.24, 0.28, 22.4], [3.73, 2.95, 22.98], [3.74, 5.91, 22.99], [1.23, 4.87, 22.97], [2.02, 6.44, 23.39], [4.73, 4.49, 23.67], [0.4, 0.09, 24.2], [2.96, 1.81, 24.26], [3.84, 0.37, 24.77], [1.34, 1.5, 24.64], [1.3, 7.54, 24.75], [5.04, 4.73, 25.36], [2.73, 8.36, 25.75], [0.28, 6.34, 25.85], [3.81, 7.03, 26.18], [1.25, 8.62, 39.12], [2.55, 1.81, 39.18], [3.81, 8.65, 39.18], [5.07, 1.81, 39.18], [3.81, 1.05, 37.11], [2.53, 7.85, 37.01], [1.24, 1.05, 37.0], [5.09, 7.85, 37.0], [3.81, 7.08, 34.73], [5.09, 0.28, 34.79], [1.24, 7.08, 34.79], [2.52, 0.28, 34.79], [1.25, 8.57, 32.63], [2.52, 1.78, 32.57], [3.81, 8.58, 32.57], [5.08, 1.78, 32.57], [3.81, 1.01, 30.26], [2.53, 7.84, 30.38], [1.24, 1.01, 30.38], [5.1, 7.82, 30.37], [3.79, 7.05, 28.04], [5.06, 0.26, 28.21], [1.24, 7.02, 28.16], [2.51, 0.26, 28.09], [3.81, 4.08, 39.12], [5.11, 6.34, 39.18], [1.25, 4.11, 39.18], [2.51, 6.34, 39.18], [1.25, 5.58, 37.11], [5.09, 3.31, 37.01], [3.81, 5.59, 37.0], [2.52, 3.31, 37.0], [1.25, 2.55, 34.73], [2.53, 4.81, 34.79], [3.81, 2.55, 34.79], [5.09, 4.81, 34.79], [3.81, 4.05, 32.64], [5.09, 6.31, 32.56], [1.24, 4.05, 32.57], [2.53, 6.32, 32.55], [1.24, 5.55, 30.21], [5.08, 3.28, 30.37], [3.81, 5.55, 30.34], [2.53, 3.28, 30.36], [1.24, 2.49, 28.2], [2.5, 4.76, 28.19], [3.79, 2.47, 28.2], [5.1, 4.73, 28.13]], "relaxed_positions_A": [[0.47, 2.81, 6.9], [4.39, 1.92, 7.72], [1.53, 3.63, 7.92], [4.77, 0.34, 8.18], [3.12, 2.97, 8.71], [3.07, 6.01, 8.85], [0.58, 4.89, 8.75], [1.47, 6.34, 9.3], [4.0, 4.62, 9.32], [4.9, 9.05, 9.86], [2.47, 1.87, 10.15], [3.26, 0.31, 10.53], [0.74, 1.4, 10.56], [0.73, 7.49, 10.56], [4.22, 4.81, 11.12], [2.17, 8.34, 11.53], [4.78, 6.43, 11.71], [2.46, 2.72, 11.72], [3.3, 7.24, 12.3], [0.98, 1.89, 12.31], [3.6, 3.8, 12.49], [1.6, 0.3, 12.92], [5.04, 2.94, 13.47], [5.04, 5.94, 13.47], [2.53, 4.84, 13.54], [3.31, 6.43, 13.89], [0.85, 4.53, 14.1], [1.71, 9.06, 14.68], [4.38, 1.9, 14.9], [0.03, 0.3, 15.24], [2.65, 1.41, 15.32], [2.66, 7.48, 15.32], [0.96, 4.84, 15.87], [4.09, 8.34, 16.29], [1.58, 6.43, 16.47], [4.4, 2.71, 16.49], [0.09, 7.24, 17.05], [2.91, 1.9, 17.07], [0.4, 3.8, 17.25], [3.53, 0.3, 17.67], [1.83, 2.94, 18.22], [1.84, 5.94, 18.22], [4.45, 4.84, 18.29], [0.11, 6.43, 18.64], [2.77, 4.53, 18.86], [3.63, 9.06, 19.44], [1.17, 1.9, 19.65], [1.96, 0.3, 20.0], [4.57, 1.41, 20.07], [4.58, 7.48, 20.07], [2.9, 4.84, 20.62], [0.89, 8.33, 21.04], [3.52, 6.43, 21.24], [1.19, 2.71, 21.25], [2.04, 7.26, 21.81], [4.83, 1.9, 21.82], [2.31, 3.82, 22.0], [0.27, 0.29, 22.4], [3.74, 2.95, 22.98], [3.76, 5.92, 23.0], [1.24, 4.85, 23.01], [2.04, 6.43, 23.39], [4.72, 4.49, 23.67], [0.43, 0.09, 24.19], [3.0, 1.81, 24.26], [3.88, 0.37, 24.78], [1.41, 1.45, 24.72], [1.32, 7.54, 24.77], [4.95, 4.73, 25.39], [2.74, 8.42, 25.73], [0.28, 6.33, 25.83], [3.81, 7.06, 26.22], [1.21, 8.59, 39.17], [2.51, 1.78, 39.22], [3.78, 8.62, 39.22], [5.04, 1.78, 39.23], [3.78, 1.02, 37.15], [2.5, 7.82, 37.05], [1.21, 1.02, 37.04], [5.05, 7.82, 37.05], [3.78, 7.06, 34.78], [5.06, 0.25, 34.83], [1.21, 7.05, 34.83], [2.49, 0.25, 34.83], [1.21, 8.55, 32.64], [2.49, 1.75, 32.6], [3.77, 8.55, 32.6], [5.05, 1.75, 32.59], [3.78, 0.97, 30.26], [2.49, 7.8, 30.41], [1.2, 0.99, 30.4], [5.05, 7.78, 30.41], [3.75, 7.03, 28.03], [5.03, 0.24, 28.23], [1.2, 6.98, 28.19], [2.48, 0.23, 28.13], [3.78, 4.05, 39.17], [5.08, 6.32, 39.22], [1.21, 4.08, 39.22], [2.48, 6.32, 39.23], [1.21, 5.56, 37.15], [5.06, 3.28, 37.05], [3.77, 5.56, 37.04], [2.49, 3.28, 37.05], [1.21, 2.52, 34.78], [2.49, 4.78, 34.83], [3.77, 2.52, 34.83], [5.05, 4.79, 34.83], [3.77, 4.03, 32.65], [5.06, 6.28, 32.6], [1.21, 4.02, 32.59], [2.49, 6.28, 32.59], [1.2, 5.53, 30.22], [5.05, 3.25, 30.37], [3.77, 5.52, 30.38], [2.49, 3.25, 30.37], [1.2, 2.47, 28.22], [2.46, 4.74, 28.2], [3.75, 2.44, 28.19], [5.07, 4.71, 28.11]], "largest_force_eV_per_A": 0.062}, "run_times": ["structure search with the learned potential PET-MAD and D3 (120 atoms): 260 s on 16 vCPUs (Intel Xeon).", "r²SCAN+rVV10 potentials and edges of a bulk crystal in our DFT code (18 atoms): 7 s on 16 vCPUs (AMD EPYC).", "HSE06 band edges of a bulk crystal in our DFT code (18 atoms): 10 s on 16 vCPUs (AMD EPYC).", "r²SCAN+rVV10 relaxation of a slab in our DFT code, 3 runs (48 to 120 atoms): 57 to 252 s each on 16 vCPUs (AMD EPYC, Intel Xeon).", "r²SCAN+rVV10 single point of a slab in our DFT code, 3 runs (48 to 120 atoms): 35 to 171 s each on 16 vCPUs (AMD EPYC, Intel Xeon)."]}